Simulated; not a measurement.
{"material": "Im-3m W(110) on Cmcm Sr₂Ta₂O₇(010)", "family": "metals on semiconductors and insulators", "design": {"substrate": "Sr2Ta2O7", "film": "W", "fit": 1}, "method": "One abrupt interface between two stoichiometric slabs in vacuum, at 0 K, with the film strained to the substrate. Indices are on the axes of each space group's standard setting. Each crystal was relaxed beforehand in r²SCAN+rVV10 in VASP. The learned potential PET-MAD ranked its faces and endings, and with D3 chose the arrangement, and but for magnetic metals and some other magnets set the film's thinning and inner displacements and each slab's far face, which DFT holds as they are. r²SCAN+rVV10 in our DFT code (PAW, 480 eV, dipole correction) relaxed up to 6 Å on each side of the interface, and the same atoms of each slab alone, for up to three pairs of endings. The values are those of the pair with the highest work of separation less the cost of its two cuts, which is the potential's less what the bare slabs gain in DFT. Band edges are those of the unstrained bulk crystals in HSE06, plus any spin–orbit shift from r²SCAN in VASP, lined up by the atoms' potentials in each slab's middle, and followed to the interface along any field there.", "check_against_measurements": {"summary": "The barriers were compared with published measurements on 249 pairs, whatever face was measured and with a pair's two barriers related by its measured gap, and were 0.45 eV off for electrons and 0.53 for holes (root mean square), with the largest misses on wide gaps. Their differences between two substrates under one metal beat predicting none, though for electrons only narrowly without the gaps of over 5 eV, but those between two metals on one substrate didn't: they were 0.44 eV off against 0.38, though 70% of those measured at 0.2 eV or more had the right sign. The works were compared with those of 62 pairs, mostly from liquid drops on ceramics or glass and then raised by 28% (the median by which the solid metals' calculated surface energies exceed their liquids' measured surface tensions), and were 0.76 J/m² too high on average, most of all on nitrides, SiC and diamond, and their differences were worse than predicting none (1.04 against 0.54 J/m²). The dipole is unchecked. Where two metals' barriers were calculated to differ by 0.65 eV or more, the measured difference was typically a third of that, so a ranking of metals is the calculation's, and may not hold in real contacts. The 25 electron barriers that were calculated at 0.6 eV or less, with 1.5 eV or more for holes, were 0.5 eV too low on average. About a fifth of the library was added after this comparison: most of its magnets, ordered alloys and semimetals, every crystal of over 24 atoms, and those with Pr, Nd or a noble gas. Eleven electron barriers with those metals, seven of them Cr's, were then 0.77 eV off, or 0.43 without Cr on BN, which was 2.2 eV too low. Three more were stopped unfinished.", "properties": {"electron barrier": {"bar": "missed, with an error in a change of substrate of 0.63 eV, against a bar of 0.40 and 1.31 for predicting no change", "least_change_taken_as_resolved": "0.65 eV"}, "hole barrier": {"bar": "missed, with an error in a change of substrate of 0.80 eV, against a bar of 0.40 and 1.71 for predicting no change", "least_change_taken_as_resolved": "0.8 eV"}}, "failed": {"a barrier's change between two metals on one substrate": "an error of 0.44 eV, against a bar of 0.40 and 0.38 for predicting no change", "work of separation": "an error in a change of 1.04 J/m², against a bar of 0.45 and 0.54 for predicting no change"}}, "warnings": ["Nothing tests how far the two crystals would react in time, or whether this interface could be grown. Other faces, endings or oxygen contents can give very different values."], "caution": "Some of these results are doubtful; see the notes after them.", "substrate": {"formula": "Sr2Ta2O7", "space_group": "Cmcm", "lattice_lengths_A": [3.955, 27.185, 5.689], "face": "(010)", "cells_in_the_ending": 1, "outer_planes_before_relaxing": "SrO₂, TaO at 1.6 Å", "on_the_relaxed_bare_face": "each element's outermost atom lies at a depth of 0.0 Å for O, 0.5 Å for Sr and 1.2 Å for Ta", "hse06_gap_eV": 4.36, "r2scan_rvv10_gap_without_spin_orbit_coupling_eV": 3.43, "spin_orbit_coupling_included": true, "bare_ionisation_energy_eV": 7.54, "bare_electron_affinity_eV": 3.19}, "film": {"formula": "W", "space_group": "Im-3m", "lattice_lengths_A": [3.159, 3.159, 3.159], "face": "(110)", "cells_in_the_ending": 1, "outer_planes_before_relaxing": "W, W at 2.2 Å", "note": "The lattice lengths are the unstrained crystal's, and the bare levels the strained film's.", "bare_work_function_eV": 4.79}, "fit": "6 cells of W(110) on 2 of Sr₂Ta₂O₇(010), with [1-1-1] along [001], in 45.0 Å² and 124 atoms; the film is strained by +4.0% and +2.2% in the plane and −2.2% along its normal", "values": {"electron_barrier_eV": -0.03, "hole_barrier_eV": 4.39, "work_of_separation_J_per_m2": 1.14, "shortest_distance_across_A": 2.07, "interface_dipole_eV": 1.63}, "standard_errors": {"electron_barrier_eV": 0.2, "hole_barrier_eV": 0.2, "interface_dipole_eV": 0.2}, "definitions": {"electron_barrier_eV": "The substrate's conduction edge less the Fermi level.", "hole_barrier_eV": "The Fermi level less the substrate's valence edge.", "work_of_separation_J_per_m2": "The energy to part the interface into two relaxed slabs, with the film still strained.", "shortest_distance_across_A": "The shortest distance between an atom of the substrate and one of the film.", "interface_dipole_eV": "How far joining raises the film's levels against the substrate's, from where a common vacuum level puts them.", "standard_errors": "Rough allowances for tied endings, a field in a slab, charge in r²SCAN's bands or a semimetal's gap on the k-mesh. They aren't statistical, and leave out the method's own error."}, "search": ["the learned potential PET-MAD, with D3's dispersion, relaxed 32 placings, and has a work of separation of 1.07 J/m² for this one", "Sr₂Ta₂O₇ ends, before relaxing and in one cell of its face, in SrO₂, TaO at 1.6 Å"], "other_endings": [], "bonding": "shortest distance across 2.07 Å (W–O, the film's atom first); contacts within 1.17 times their covalent radii and 0.7 Å of both atoms' shortest: W–O 8.9 per nm² at 2.07–2.20 Å, W–Sr 2.2 per nm² at 3.05 Å", "structure": {"cell_A": [[0.0, 5.689, 0.0], [-7.91, 0.0, 0.0], [0.0, 0.0, 51.2]], "symbols": "Sr O O Ta O O O Ta Sr O O O O Sr Ta O O O Ta O O Sr Sr O O Ta O O O Ta Sr O O O O Sr Ta O O O Ta O O Sr Sr O O Ta O O O Ta Sr O O O O Sr Ta O O O Ta O O Sr Sr O O Ta O O O Ta Sr O O O O Sr Ta O O O Ta O O Sr W W W W W W W W W W W W W W W W W W W W W W W W W W W W W W W W W W W W", "substrate_atoms": 88, "positions_from_the_learned_potential_A": [[-3.95, 4.26, 7.28], [-1.98, 2.86, 6.77], [-1.98, 5.66, 6.78], [-1.98, 1.42, 7.89], [-3.95, 1.42, 8.25], [-1.98, 2.82, 9.61], [-1.98, 0.03, 9.62], [-1.97, 4.27, 10.84], [-3.95, 1.42, 10.86], [-3.95, 4.27, 11.05], [-1.98, 2.84, 12.33], [-1.98, 0.0, 12.33], [-0.0, 1.42, 13.62], [-0.0, 4.27, 13.79], [-1.98, 1.42, 13.83], [-1.98, 2.89, 15.04], [-1.98, 5.64, 15.04], [-0.0, 4.27, 16.4], [-1.98, 4.27, 16.68], [-1.98, 2.91, 17.96], [-1.98, 5.63, 17.96], [-0.0, 1.42, 18.12], [-1.98, 4.27, 20.14], [-3.95, 2.78, 20.3], [-3.95, 0.06, 20.3], [-3.95, 1.42, 21.58], [-1.98, 1.42, 21.86], [-0.0, 2.8, 23.22], [-0.0, 0.05, 23.22], [-3.95, 4.27, 24.43], [-1.98, 1.42, 24.47], [-1.98, 4.27, 24.64], [-3.95, 2.84, 25.93], [-3.95, 0.0, 25.93], [-1.98, 1.43, 27.18], [-1.97, 4.27, 27.35], [-3.93, 1.41, 27.36], [-3.88, 2.86, 28.66], [-3.85, 0.0, 28.72], [-1.98, 4.26, 30.21], [-3.98, 4.21, 30.22], [-7.61, 2.96, 31.48], [-7.7, 0.1, 31.43], [-1.97, 1.41, 30.9], [-7.91, 4.26, 7.28], [-5.93, 2.86, 6.77], [-5.93, 5.66, 6.78], [-5.93, 1.42, 7.89], [-7.91, 1.42, 8.25], [-5.94, 2.82, 9.61], [-5.93, 0.03, 9.62], [-5.93, 4.27, 10.84], [-7.9, 1.42, 10.86], [-7.91, 4.27, 11.05], [-5.93, 2.84, 12.33], [-5.93, 0.0, 12.33], [-3.95, 1.42, 13.62], [-3.95, 4.27, 13.79], [-5.93, 1.42, 13.83], [-5.93, 2.89, 15.04], [-5.93, 5.64, 15.04], [-3.95, 4.27, 16.4], [-5.93, 4.27, 16.68], [-5.93, 2.91, 17.96], [-5.93, 5.63, 17.96], [-3.95, 1.42, 18.12], [-5.93, 4.27, 20.14], [0.0, 2.78, 20.3], [0.0, 0.06, 20.3], [0.0, 1.42, 21.58], [-5.93, 1.42, 21.86], [-3.95, 2.8, 23.22], [-3.95, 0.05, 23.22], [0.0, 4.27, 24.43], [-5.93, 1.42, 24.47], [-5.93, 4.27, 24.64], [0.0, 2.84, 25.93], [0.0, 0.0, 25.93], [-5.93, 1.42, 27.36], [-5.93, 4.26, 27.28], [-0.02, 1.43, 27.36], [-0.09, 2.86, 28.7], [-0.1, 5.69, 28.67], [-5.93, 4.29, 29.75], [-7.88, 4.32, 30.22], [-4.18, 2.74, 31.43], [-4.23, 5.56, 31.49], [-5.93, 1.4, 30.44], [-0.66, 5.21, 44.43], [-7.25, 0.47, 42.34], [-0.66, 5.21, 40.15], [-7.24, 0.47, 37.97], [-0.62, 5.17, 35.79], [-7.36, 0.41, 33.53], [-3.29, 0.47, 44.43], [-1.98, 1.42, 42.34], [-3.3, 0.47, 40.15], [-1.98, 1.42, 37.98], [-3.34, 0.49, 35.83], [-1.98, 1.42, 33.89], [-5.93, 1.42, 44.43], [-4.62, 2.37, 42.34], [-5.94, 1.42, 40.15], [-4.63, 2.37, 37.97], [-5.93, 1.42, 35.74], [-4.5, 2.43, 33.53], [-0.66, 2.37, 44.43], [-7.25, 3.32, 42.34], [-0.66, 2.37, 40.15], [-7.24, 3.32, 37.97], [-0.61, 2.35, 35.83], [-7.32, 3.14, 33.53], [-3.29, 3.32, 44.43], [-1.98, 4.27, 42.34], [-3.3, 3.32, 40.15], [-1.98, 4.26, 37.99], [-3.33, 3.36, 35.79], [-1.97, 4.26, 33.8], [-5.93, 4.26, 44.43], [-4.62, 5.21, 42.34], [-5.94, 4.26, 40.15], [-4.63, 5.21, 37.97], [-5.93, 4.27, 35.7], [-4.55, 5.4, 33.53]], "relaxed_positions_A": [[-3.95, 4.26, 7.28], [-1.98, 2.86, 6.77], [-1.98, 5.66, 6.78], [-1.98, 1.42, 7.89], [-3.95, 1.42, 8.25], [-1.98, 2.82, 9.61], [-1.98, 0.03, 9.62], [-1.97, 4.27, 10.84], [-3.95, 1.42, 10.86], [-3.95, 4.27, 11.05], [-1.98, 2.84, 12.33], [-1.98, 0.0, 12.33], [0.0, 1.42, 13.62], [0.0, 4.27, 13.79], [-1.98, 1.42, 13.83], [-1.98, 2.89, 15.04], [-1.98, 5.64, 15.04], [0.0, 4.27, 16.4], [-1.98, 4.27, 16.68], [-1.98, 2.91, 17.96], [-1.98, 5.63, 17.96], [0.0, 1.42, 18.12], [-1.98, 4.27, 20.14], [-3.95, 2.78, 20.3], [-3.95, 0.06, 20.3], [-3.95, 1.42, 21.58], [-1.98, 1.42, 21.86], [0.0, 2.8, 23.22], [0.0, 0.05, 23.22], [-3.95, 4.27, 24.43], [-1.98, 1.42, 24.47], [-1.98, 4.27, 24.64], [-3.95, 2.84, 25.93], [-3.95, 0.0, 25.93], [-1.98, 1.44, 27.17], [-1.98, 4.26, 27.37], [-3.93, 1.41, 27.37], [-3.85, 2.89, 28.66], [-3.81, 0.02, 28.75], [-1.98, 4.26, 30.32], [-3.99, 4.2, 30.25], [-7.53, 2.99, 31.51], [-7.7, 0.15, 31.39], [-1.99, 1.41, 30.78], [-7.91, 4.26, 7.28], [-5.93, 2.86, 6.77], [-5.93, 5.66, 6.78], [-5.93, 1.42, 7.89], [-7.91, 1.42, 8.25], [-5.94, 2.82, 9.61], [-5.93, 0.03, 9.62], [-5.93, 4.27, 10.84], [-7.9, 1.42, 10.86], [-7.91, 4.27, 11.05], [-5.93, 2.84, 12.33], [-5.93, 0.0, 12.33], [-3.95, 1.42, 13.62], [-3.95, 4.27, 13.79], [-5.93, 1.42, 13.83], [-5.93, 2.89, 15.04], [-5.93, 5.64, 15.04], [-3.95, 4.27, 16.4], [-5.93, 4.27, 16.68], [-5.93, 2.91, 17.96], [-5.93, 5.63, 17.96], [-3.95, 1.42, 18.12], [-5.93, 4.27, 20.14], [0.0, 2.78, 20.3], [0.0, 0.06, 20.3], [0.0, 1.42, 21.58], [-5.93, 1.42, 21.86], [-3.95, 2.8, 23.22], [-3.95, 0.05, 23.22], [0.0, 4.27, 24.43], [-5.93, 1.42, 24.47], [-5.93, 4.27, 24.64], [0.0, 2.84, 25.93], [0.0, 0.0, 25.93], [-5.93, 1.42, 27.4], [-5.93, 4.26, 27.29], [-0.03, 1.43, 27.37], [-0.12, 2.84, 28.74], [-0.13, 5.66, 28.66], [-5.93, 4.29, 29.74], [-7.88, 4.32, 30.26], [-4.19, 2.7, 31.39], [-4.3, 5.55, 31.51], [-5.93, 1.41, 30.36], [-0.65, 5.22, 44.41], [-7.25, 0.48, 42.32], [-0.66, 5.22, 40.13], [-7.24, 0.47, 37.94], [-0.64, 5.18, 35.77], [-7.37, 0.4, 33.55], [-3.29, 0.48, 44.41], [-1.97, 1.43, 42.32], [-3.3, 0.48, 40.13], [-1.98, 1.43, 37.97], [-3.32, 0.5, 35.8], [-1.98, 1.43, 33.83], [-5.93, 1.43, 44.41], [-4.61, 2.38, 42.32], [-5.93, 1.43, 40.13], [-4.63, 2.38, 37.94], [-5.93, 1.43, 35.71], [-4.5, 2.45, 33.55], [-0.65, 2.37, 44.41], [-7.25, 3.32, 42.32], [-0.66, 2.37, 40.13], [-7.24, 3.32, 37.95], [-0.63, 2.36, 35.8], [-7.31, 3.21, 33.56], [-3.29, 3.32, 44.41], [-1.97, 4.27, 42.32], [-3.3, 3.32, 40.13], [-1.98, 4.27, 37.96], [-3.31, 3.36, 35.77], [-1.98, 4.27, 33.73], [-5.93, 4.27, 44.41], [-4.61, 5.22, 42.32], [-5.93, 4.27, 40.13], [-4.63, 5.22, 37.95], [-5.93, 4.27, 35.71], [-4.55, 5.33, 33.56]], "largest_force_eV_per_A": 0.017}, "notes_on_the_results": {"known_limit": "Against measurements of liquid metals on crystals with a gap, this method's works of separation did worse than predicting no change. They are those of ideal, clean faces, and can be many times the measured ones, above all on diamond, SiC and nitrides. Our DFT code often warns that a k-mesh, which is shifted off Γ, lacks the crystal's symmetry. For 107 bulk crystals with that warning, the HSE06 gaps were within 0.1 eV of VASP's. Its effect on the slabs is untested. ", "warnings": ["The Fermi level has reached r²SCAN's own conduction band, whose carriers hold it back, so the barriers are less sure. The edges are read just behind the relaxed atoms.", "A negative barrier's size isn't reliable, since the edges were corrected after the charge had settled, and the k-mesh misses the band's extremum. It means that there is little or no barrier, and that the other is about the gap.", "The joined cell has rearranged, moving an atom of Sr in Sr₂Ta₂O₇ by 1.4 Å, and another search could end elsewhere."]}, "run_times": ["structure search with the learned potential PET-MAD and D3 (124 atoms): 295 s on 16 vCPUs (AMD EPYC).", "r²SCAN+rVV10 potentials and edges of a bulk crystal in our DFT code (22 atoms): 7 s on 16 vCPUs (AMD EPYC).", "HSE06 band edges of a bulk crystal in our DFT code (22 atoms): 16 s on 60 vCPUs (Intel Xeon).", "r²SCAN+rVV10 relaxation of a slab in our DFT code, 3 runs (36 to 124 atoms): 71 to 825 s each on 16 vCPUs (Intel Xeon).", "r²SCAN+rVV10 single point of a slab in our DFT code, 3 runs (36 to 124 atoms): 83 to 410 s each on 16 vCPUs (Intel Xeon)."]}